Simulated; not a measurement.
{"material": "F-43m BAs(111)B on P-6m2 InSe(0001)", "family": "junctions of semiconductors and insulators", "design": {"substrate": "InSe P-6m2", "film": "BAs", "fit": 1}, "method": "One abrupt interface between two stoichiometric slabs in vacuum, at 0 K, with the film strained to the substrate. Indices are on the axes of each space group's standard setting. Each crystal was relaxed beforehand in r²SCAN+rVV10 in VASP. The learned potential PET-MAD ranked its faces and endings, and with D3 chose the arrangement, and but for magnetic metals and some other magnets set the film's thinning and inner displacements and each slab's far face, which DFT holds as they are. r²SCAN+rVV10 in our DFT code (PAW, 480 eV, dipole correction) relaxed up to 6 Å on each side of the interface, and the same atoms of each slab alone, for up to three pairs of endings. The values are those of the pair with the highest work of separation less the cost of its two cuts, which is the potential's less what the bare slabs gain in DFT. Band edges are those of the unstrained bulk crystals in HSE06, plus any spin–orbit shift, lined up by the atoms' potentials in each slab's middle, and followed to the interface along any field there. The spin–orbit shifts of InSe and BAs are from r²SCAN in VASP. For InSe, VASP's first run ended with a residual of over 0.02 in its density, so the shifts are a second's, which left the kinetic energy's density unmixed. A bare slab's levels follow its field only until a band edge reaches the Fermi level, but the dipole follows it all the way, as the joined cell's levels do.", "check_against_measurements": {"summary": "The valence offsets were compared with published measurements on 103 pairs, whatever face was measured, and the conduction offsets on 40, many of them derived from measured gaps. They were 0.91 and 0.93 eV off (root mean square). Half of the valence offsets were within 0.38 eV, but 19 missed by over 1 eV, and the worst by 3.9 eV. Sorted afterwards, those with a face that is said to be made neutral by a partly filled plane, or with a warning of a field, did no better than predicting no change, and those with a gap of over 6 eV were about 1.2 eV off. The work and the dipole are unchecked. About a fifth of the library was added after this comparison: most of its magnets, ordered alloys and semimetals, every crystal of over 24 atoms, and those with Pr, Nd or a noble gas.", "properties": {"valence offset": {"bar": "missed, with a mean error in a change of 0.92 eV, against a bar of 0.35 and 1.76 for predicting no change", "least_change_taken_as_resolved": "0.95 eV"}, "conduction offset": {"bar": "missed, with a mean error in a change of 0.70 eV, against a bar of 0.35 and 1.42 for predicting no change", "least_change_taken_as_resolved": "0.95 eV"}}}, "known_limit": "Our DFT code often warns that a k-mesh, which is shifted off Γ, lacks the crystal's symmetry. For 107 bulk crystals with that warning, the HSE06 gaps were within 0.1 eV of VASP's. Its effect on the slabs is untested.", "warnings": ["Nothing tests how far the two crystals would react in time, or whether this interface could be grown. Other faces, endings or oxygen contents can give very different values."], "caution": "Some of these results are doubtful; see the notes after them.", "substrate": {"formula": "InSe", "space_group": "P-6m2", "lattice_lengths_A": [4.026, 4.026, 16.891], "face": "(0001)", "cells_in_the_ending": 1, "outer_planes_before_relaxing": "Se, In at 1.3 Å", "on_the_relaxed_bare_face": "each element's outermost atom lies at a depth of 0.0 Å for Se and 1.3 Å for In", "hse06_gap_eV": 1.11, "r2scan_rvv10_gap_without_spin_orbit_coupling_eV": 0.79, "spin_orbit_coupling_included": true, "bare_ionisation_energy_eV": 5.67, "bare_electron_affinity_eV": 4.56}, "film": {"formula": "BAs", "space_group": "F-43m", "lattice_lengths_A": [4.78, 4.78, 4.78], "face": "(111)B", "cells_in_the_ending": 4, "outer_planes_before_relaxing": "As₃, B₄ at 0.7 Å, As₄ at 2.8 Å", "on_the_relaxed_bare_face": "each element's outermost atom lies at a depth of 0.0 Å for As and 1.0 Å for B", "note": "The lattice lengths are the unstrained crystal's, and the bare levels the strained film's.", "hse06_gap_eV": 1.75, "r2scan_rvv10_gap_without_spin_orbit_coupling_eV": 1.34, "spin_orbit_coupling_included": true, "bare_ionisation_energy_eV": null, "bare_electron_affinity_eV": null}, "fit": "4 cells of BAs(111)B on 3 of InSe(0001), with [1-10] along [1-100], in 42.1 Å² and 112 atoms; the film is strained by +3.1% and +3.1% in the plane and −0.6% along its normal", "values": {"valence_offset_eV": 0.46, "conduction_offset_eV": 1.1, "work_of_separation_J_per_m2": 0.24, "shortest_distance_across_A": 3.5, "interface_dipole_eV": 0.42, "alignment": "staggered (type II), with the lower conduction edge in InSe and the higher valence edge in BAs"}, "standard_errors": {"valence_offset_eV": 0.06, "conduction_offset_eV": 0.06, "interface_dipole_eV": 0.06}, "definitions": {"valence_offset_eV": "The film's valence edge less the substrate's.", "conduction_offset_eV": "The film's conduction edge less the substrate's.", "work_of_separation_J_per_m2": "The energy to part the interface into two relaxed slabs, with the film still strained.", "shortest_distance_across_A": "The shortest distance between an atom of the substrate and one of the film.", "interface_dipole_eV": "How far joining raises the film's levels against the substrate's, from where a common vacuum level puts them.", "standard_errors": "Rough allowances for tied endings, a field in a slab, charge in r²SCAN's bands or a semimetal's gap on the k-mesh. They aren't statistical, and leave out the method's own error."}, "search": ["the learned potential PET-MAD, with D3's dispersion, relaxed 32 placings of 2 pairs of endings, and has a work of separation of 0.32 J/m² for this one", "InSe ends, before relaxing and in one cell of its face, in Se, In at 1.3 Å", "BAs(111)B is made neutral by a partly filled outer plane, and ends, before relaxing and in 4 cells of its face, in As₃, B₄ at 0.7 Å, As₄ at 2.8 Å"], "other_endings": ["in the same DFT with BAs ending in B, As₄ at 2.1 Å, B₄ at 2.8 Å, which ranks 0.05 J/m² behind: valence offset +0.44 eV, conduction offset +1.09 eV, dipole +0.30 eV and work of separation 0.20 J/m², with a bare ionisation energy of 5.53 eV for BAs and B–Se nearest across (its joined cell's furthest atom, of B, moved 2.38 Å; less sure, for states deep in a bare slab's gap, a rearranged joined cell and a rearranged bare slab)"], "bonding": "shortest distance across 3.50 Å (As–Se, the film's atom first); contacts within 1.17 times their covalent radii and 0.7 Å of both atoms' shortest: none", "structure": {"cell_A": [[0.0, 6.973, 0.0], [-6.039, -3.487, 0.0], [0.0, 0.0, 69.12]], "symbols": "Se In In Se Se In In Se Se In In Se Se In In Se Se In In Se Se In In Se Se In In Se Se In In Se Se In In Se Se In In Se Se In In Se Se In In Se As B B B B As As As As B B B B As As As As B B B B As As As As B B B B As As As As B B B B As As As As B B B B As As As As B B B B As As As As B B B B As As As", "substrate_atoms": 48, "positions_from_the_learned_potential_A": [[-4.02, 0.01, 6.93], [-4.02, 2.33, 8.2], [-4.03, 2.32, 10.99], [-4.03, -0.0, 12.26], [-2.01, 1.16, 15.38], [-4.03, -0.0, 16.65], [-4.03, -0.0, 19.44], [-2.01, 1.16, 20.71], [-4.03, -0.0, 23.83], [-4.03, 2.32, 25.09], [-4.03, 2.32, 27.88], [-4.03, -0.0, 29.15], [-2.01, 1.16, 32.27], [-4.03, -0.01, 33.54], [-4.02, -0.04, 36.34], [-2.02, 1.16, 37.58], [-6.03, -3.48, 6.93], [-6.03, -1.16, 8.2], [0.0, 2.32, 10.99], [0.0, 0.0, 12.26], [-4.03, -2.32, 15.38], [0.0, 0.0, 16.65], [0.0, 0.0, 19.44], [-4.03, -2.32, 20.71], [0.0, 0.0, 23.83], [0.0, 2.32, 25.09], [0.0, 2.32, 27.88], [0.0, 0.0, 29.15], [-4.03, -2.32, 32.27], [-6.03, -3.48, 33.55], [-6.02, -3.47, 36.34], [-4.03, 4.64, 37.67], [-2.01, 3.49, 6.93], [-2.01, -1.16, 8.2], [-2.01, 5.81, 10.99], [-2.01, 3.49, 12.26], [0.0, 4.65, 15.38], [-2.01, 3.49, 16.65], [-2.01, 3.49, 19.44], [0.0, 4.65, 20.71], [-2.01, 3.49, 23.83], [-2.01, 5.81, 25.09], [-2.01, 5.81, 27.88], [-2.01, 3.49, 29.15], [0.0, 4.65, 32.27], [-2.02, 3.49, 33.54], [-2.05, 3.49, 36.34], [-0.0, 4.64, 37.54], [-0.03, 1.13, 62.19], [-2.04, 4.61, 60.36], [-1.8, 1.12, 60.65], [-5.19, -0.85, 60.65], [-5.19, 3.08, 60.65], [-0.03, 1.12, 59.57], [-0.03, 4.61, 60.16], [-3.05, 2.86, 60.16], [-3.06, -0.62, 60.16], [-0.01, 4.61, 57.96], [-0.02, 1.11, 57.6], [-3.05, -0.62, 57.96], [-3.05, 2.84, 57.95], [-4.02, 4.6, 57.2], [-4.05, 1.11, 57.26], [-1.04, 2.89, 57.2], [-1.05, 6.33, 57.2], [-4.05, 1.11, 55.14], [-4.05, 4.6, 55.14], [-1.03, 6.34, 55.14], [-1.03, 2.86, 55.14], [-2.03, 4.6, 54.47], [-2.03, 1.11, 54.47], [-5.05, -0.63, 54.47], [-5.05, 2.86, 54.47], [-2.03, 1.11, 52.4], [-2.03, 4.6, 52.4], [-5.05, 2.86, 52.4], [-5.05, -0.63, 52.4], [-0.02, 4.6, 51.73], [-0.02, 1.11, 51.73], [-3.04, -0.63, 51.73], [-3.04, 2.86, 51.73], [-0.02, 1.11, 49.66], [-0.02, 4.6, 49.66], [-3.04, 2.86, 49.66], [-3.04, -0.63, 49.66], [-4.05, 1.11, 48.99], [-4.05, 4.6, 48.99], [-1.03, 6.34, 48.99], [-1.03, 2.86, 48.99], [-4.05, 4.6, 46.92], [-4.05, 1.11, 46.92], [-1.03, 2.86, 46.92], [-1.03, 6.34, 46.92], [-2.03, 1.11, 46.25], [-2.03, 4.6, 46.25], [-5.05, 2.86, 46.25], [-5.05, -0.63, 46.25], [-2.03, 4.6, 44.13], [-2.03, 1.11, 44.27], [-5.06, -0.63, 44.13], [-5.06, 2.85, 44.13], [-0.07, 1.11, 43.49], [-0.02, 4.6, 43.46], [-3.02, 2.82, 43.49], [-3.02, -0.59, 43.49], [-0.02, 4.6, 41.42], [-0.94, 1.12, 41.6], [-2.58, 0.17, 41.61], [-2.58, 2.06, 41.61], [-4.08, 1.12, 40.49], [-1.01, 2.88, 40.5], [-1.01, 6.32, 40.5]], "relaxed_positions_A": [[-4.02, 0.01, 6.93], [-4.02, 2.33, 8.2], [-4.03, 2.32, 10.99], [-4.03, 0.0, 12.26], [-2.01, 1.16, 15.38], [-4.03, 0.0, 16.65], [-4.03, 0.0, 19.44], [-2.01, 1.16, 20.71], [-4.03, 0.0, 23.83], [-4.03, 2.32, 25.09], [-4.03, 2.32, 27.88], [-4.03, 0.0, 29.15], [-2.01, 1.16, 32.27], [-4.02, -0.0, 33.54], [-4.01, -0.04, 36.33], [-2.02, 1.15, 37.58], [-6.03, -3.48, 6.93], [-6.03, -1.16, 8.2], [0.0, 2.32, 10.99], [0.0, 0.0, 12.26], [-4.03, -2.32, 15.38], [0.0, 0.0, 16.65], [0.0, 0.0, 19.44], [-4.03, -2.32, 20.71], [0.0, 0.0, 23.83], [0.0, 2.32, 25.09], [0.0, 2.32, 27.88], [0.0, 0.0, 29.15], [-4.03, -2.32, 32.27], [-6.04, -3.48, 33.54], [-6.02, -3.47, 36.33], [-4.03, 4.64, 37.66], [-2.01, 3.49, 6.93], [-2.01, -1.16, 8.2], [-2.01, 5.81, 10.99], [-2.01, 3.49, 12.26], [0.0, 4.65, 15.38], [-2.01, 3.49, 16.65], [-2.01, 3.49, 19.44], [0.0, 4.65, 20.71], [-2.01, 3.49, 23.83], [-2.01, 5.81, 25.09], [-2.01, 5.81, 27.88], [-2.01, 3.49, 29.15], [0.0, 4.65, 32.27], [-2.02, 3.49, 33.54], [-2.05, 3.49, 36.33], [-0.0, 4.64, 37.53], [-0.02, 1.13, 62.15], [-2.04, 4.61, 60.32], [-1.79, 1.12, 60.61], [-5.19, -0.84, 60.6], [-5.19, 3.09, 60.61], [-0.03, 1.13, 59.53], [-0.02, 4.61, 60.12], [-3.05, 2.86, 60.12], [-3.05, -0.62, 60.12], [-0.01, 4.61, 57.91], [-0.02, 1.12, 57.56], [-3.05, -0.62, 57.91], [-3.04, 2.84, 57.91], [-4.01, 4.6, 57.16], [-4.05, 1.11, 57.22], [-1.04, 2.89, 57.16], [-1.04, 6.33, 57.16], [-4.04, 1.12, 55.1], [-4.04, 4.61, 55.1], [-1.02, 6.35, 55.1], [-1.02, 2.86, 55.1], [-2.03, 4.61, 54.43], [-2.03, 1.12, 54.43], [-5.05, -0.62, 54.43], [-5.05, 2.86, 54.43], [-2.03, 1.12, 52.36], [-2.03, 4.61, 52.36], [-5.05, 2.86, 52.36], [-5.05, -0.62, 52.36], [-0.02, 4.61, 51.69], [-0.02, 1.12, 51.69], [-3.04, -0.62, 51.69], [-3.04, 2.86, 51.69], [-0.02, 1.12, 49.61], [-0.02, 4.61, 49.61], [-3.04, 2.86, 49.61], [-3.04, -0.62, 49.61], [-4.04, 1.12, 48.95], [-4.04, 4.61, 48.95], [-1.02, 6.35, 48.95], [-1.02, 2.86, 48.95], [-4.04, 4.61, 46.87], [-4.04, 1.12, 46.87], [-1.02, 2.86, 46.87], [-1.02, 6.35, 46.87], [-2.03, 1.12, 46.2], [-2.03, 4.61, 46.2], [-5.05, 2.86, 46.2], [-5.05, -0.62, 46.2], [-2.02, 4.6, 44.08], [-2.03, 1.12, 44.23], [-5.06, -0.62, 44.08], [-5.06, 2.85, 44.08], [-0.07, 1.12, 43.45], [-0.02, 4.6, 43.41], [-3.01, 2.82, 43.46], [-3.01, -0.58, 43.46], [-0.03, 4.59, 41.35], [-0.96, 1.13, 41.56], [-2.56, 0.19, 41.57], [-2.57, 2.05, 41.56], [-4.1, 1.12, 40.45], [-1.0, 2.91, 40.45], [-1.0, 6.3, 40.44]], "largest_force_eV_per_A": 0.053}, "notes_on_the_results": {"warnings": ["The slab of BAs carries a field, by which its levels are put 0.38 eV higher at the interface than in its middle. The values are less sure for that.", "In the slab of BAs, the elements' potentials have shifted from the bulk's by amounts that differ by 0.26 eV, and their mean places its edges.", "Alone, the slab of BAs has states deep in its gap, as a face that isn't fully reconstructed does. Its bare levels, the dipole and the work may therefore be far from a real surface's, and so may the line-up where the crystals hardly bond.", "The joined cell has next to no gap in r²SCAN, so the offsets depend on how the states there are filled."], "why_null": "Values of bare_ionisation_energy_eV and bare_electron_affinity_eV that aren't known to be sound are left out."}, "run_times": ["structure search with the learned potential PET-MAD and D3 (112 atoms): 289 s on 16 vCPUs (AMD EPYC).", "r²SCAN+rVV10 potentials and edges of a bulk crystal in our DFT code, 2 runs (2 to 8 atoms): 4 to 7 s each on 16 vCPUs (AMD EPYC).", "HSE06 band edges of a bulk crystal in our DFT code, 2 runs (2 to 8 atoms): 8 to 10 s each on 16 vCPUs (AMD EPYC, Intel Xeon).", "r²SCAN+rVV10 relaxation of a slab in our DFT code, 5 runs (48 to 112 atoms): 73 to 904 s each on 16 vCPUs (AMD EPYC, Intel Xeon).", "r²SCAN+rVV10 single point of a slab in our DFT code, 5 runs (48 to 112 atoms): 57 to 316 s each on 16 vCPUs (Intel Xeon).", "HSE06 band edges of InSe, at listed points and over the zone, in our DFT code (8 atoms): 28 s on 16 vCPUs (Intel Xeon).", "HSE06 band edges of BAs, at listed points and over the zone, in our DFT code (2 atoms): 9 s on 16 vCPUs (AMD EPYC)."]}